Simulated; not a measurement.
{"reaction": "W(CH3)6 + SiH3N(CH3)2 → W(N(CH3)2)(CH3)5 + SiH3CH3", "what": "Exchange of ligands in the gas: CH3 on W changes places with N(CH3)2 on the Si of SiH3N(CH3)2.", "about": "One reaction of two uncharged molecules in the gas. The first is a precursor for atomic layer or chemical vapour deposition, a fragment of one or the product of its earlier exchanges, and the other a co-reactant, etchant, by-product or radical that it may meet. Such reactions run where doses overlap, and are only analogues of those on a surface. The reaction was listed by rule, so the same pair may react faster in another way, and its molecules may never have been made. Each is taken as a monomer, though some, such as BH3 and many of Al's, dimerise. Formulas show which atoms are joined, and no multiple bonds.", "method": {"program": "PySCF 2.15.1, in Gaussian basis sets with density fitting. Elements beyond Kr have scalar-relativistic core potentials, and lighter ones no relativity.", "search": "The learned potential OrbMol-v2 searched each molecule's shapes, conformers and spins. It sought the path from random guesses with the bonds half made, and by drawing the free molecules together, and followed each saddle down on both sides. Isomers of one complex are taken to interconvert freely.", "structures": "The lowest few forms of each molecule and the lowest path's saddles were relaxed in ωB97X-D3(BJ), in def2-TZVP with def2-SVP on C and H. So were that path's intermediates, and the reactants' complex and the deepest one where the potential binds them by over 34 kJ/mol, in one whole spin. That functional also gave the harmonic vibrations (by finite differences), the dipoles, the Mayer bond orders and the Hirshfeld charges, whose free atoms are spherical, spin-restricted Hartree–Fock ones. A structure that is marked as repeated is ωB97X-V's instead, as are its vibrations.", "energies": "Single points on those structures in def2-TZVPD, with no counterpoise correction. ωB97M-V is the main method, and each molecule has the spin that is lowest in it. Open shells are unrestricted, and so is a singlet saddle, pair's complex or molecule with a partly filled d shell, where ωB97X-D3(BJ) finds that lower. Those states were tested for stability only in that functional, from which the others start. The d⁰ molecules of Cr, Ru and Os were tested too, unless a doubt says otherwise, but are taken as open shells only where all four functionals prefer that by 8 kJ/mol or more, since exact exchange favours it. Other singlet molecules are restricted and untested. r²SCAN has no exact exchange, and usually puts barriers too low. Spin–orbit coupling is left out, but for the levels of free O, OH and halogen atoms, which are from separate first-order PBE0 runs in our DFT code.", "thermal_terms": "Ideal gases at 1 bar, of rigid rotors with unscaled harmonic vibrations, each in one conformer. The entropy of modes under about 100 cm⁻¹ is damped by Grimme's formula. All the methods share these terms.", "rates": "Transition-state theory from the free reactants over each saddle, with Eckart's tunnelling. That is in series with their meeting, as hard spheres 5 Å across, and with the products' parting, by detailed balance with such a meeting (or for a single product, with its falling apart at kT/h). They're forward rates, in the limit of high pressure, with any complex in a steady state. An error of 10 kJ/mol changes one eightfold at 300 °C. The shared entropies' error can be tenfold too, and isn't in the spread."}, "known_errors": ["Against measurements on small molecules, ωB97M-V missed three of our five marks. Its reaction enthalpies are off by 7 kJ/mol on average (8%) in 27 cases with no transition metal, which passed, and by 20 (24%) in 14 with one, which missed. Its 16 rates of abstraction are off threefold on average, which passed. Its 12 other rates are off twentyfold, and their changes between like cases by 106%, which missed. The worst are its only two of transition metals: Ti(NMe2)4 with NH3 is ten million times too slow, for no known reason, and Fe(CO)4 with H2, which changes spin, 20,000 times too fast. Its 20 activation energies are off by 7 kJ/mol (42%), which missed. In that order CCSD(T), which lacks that Ti case, is off by 6%, 16%, elevenfold, eightfold and 21%. Four more cases have no calculated rate. Nearly all the rates are of silanes and germanes, and none is of Mo, W, Ru, Rh or Ir, nor of an exchange between centres, a silylation, an addition to an oxo or a transfer of O.", "In 47 random cases with a rate, most of them small, a separate search from other random starts gave one over ten times higher in 1 (2%), by 300,000 times, and over ten times lower in 2.", "DFT refines only the potential's lowest saddle for a stage, unless that fails. "], "molecules": {"W(CH3)6": {"spin": "singlet", "reacting_bonds": ["W–C 2.13 Å, order 1.09"], "charges_e": ["W +0.64"], "dipole_D": 1.19, "symmetry_number": 3}, "SiH3N(CH3)2": {"spin": "singlet", "reacting_bonds": ["Si–N 1.72 Å, order 1.11"], "charges_e": ["Si +0.34"], "dipole_D": 1.06, "symmetry_number": 1}, "W(N(CH3)2)(CH3)5": {"repeated": "So it was repeated in ωB97X-V, which gave any structure and vibrations here. ", "spin": "singlet", "reacting_bonds": ["W–N 1.93 Å, order 1.26"], "charges_e": ["W +0.62"], "dipole_D": 3.01, "symmetry_number": 1}, "SiH3CH3": {"spin": "singlet", "reacting_bonds": ["Si–C 1.87 Å, order 1.10"], "charges_e": ["Si +0.31"], "dipole_D": 0.83, "symmetry_number": 3}}, "reaction_enthalpy_at_298_K_kJ_mol": {"ωB97M-V": -66.1, "PW6B95-D3(BJ)": -69.4, "PBE0-D3(BJ)": -71.2, "r²SCAN-D4": -77.0, "range": "10.9 kJ/mol, 15% of their mean size", "signs": "agree"}, "of_which_zero_point_kJ_mol": -0.6, "reaction_entropy_at_298_K_J_mol_K": -21.1, "ωB97M-V_reaction_free_energy_at_1_bar_kJ_mol": {"100 °C": -58.2, "200 °C": -55.9, "300 °C": -53.5, "400 °C": -51.2}, "paths": [{"whole_spin": "singlet", "tries": 128, "path": "The lowest found. A lower one may exist.", "stages": [{"saddle_between": "the reactants' complex and the products' complex, by descents on the potential, whose saddle is like this one", "imaginary_mode_cm-1": "293i", "enthalpy_over_the_free_reactants_at_298_K_kJ_mol": {"ωB97M-V": 139.5, "PW6B95-D3(BJ)": 128.6, "PBE0-D3(BJ)": 144.2, "r²SCAN-D4": 150.2, "range": "21.6 kJ/mol, 15% of their mean size", "signs": "agree"}, "of_which_zero_point_kJ_mol": 25.6, "entropy_at_298_K_J_mol_K": -250.0, "parting": ["W–C 2.44 Å, order 0.50", "Si–N 1.91 Å, order 0.68"], "forming": ["W–N 2.24 Å, order 0.49", "Si–C 2.13 Å, order 0.68"], "other_bonds_between_the_two": ["W–Si 3.01 Å, order 0.18", "W–H 2.98 Å, order 0.14"], "charge_on_the_first_reactants_atoms_e": 0.0, "structure_Å": "W 0.00 0.00 0.00; C -0.29 -2.16 0.49; H -1.25 -2.56 0.13; H 0.51 -2.74 0.02; H -0.25 -2.37 1.57; C -0.59 0.00 2.11; H -1.68 0.06 2.26; H -0.16 0.92 2.53; H -0.21 -0.84 2.71; C 1.80 -0.67 1.02; H 2.38 0.16 1.44; H 2.42 -1.14 0.23; H 1.64 -1.42 1.81; C 1.58 1.31 -0.62; H 1.19 1.94 -1.44; H 1.76 1.98 0.23; H 2.54 0.88 -0.92; C -2.27 -0.32 -0.82; H -3.01 0.50 -0.81; H -2.78 -1.24 -1.15; H -2.09 -0.54 0.26; C -1.01 1.88 0.36; H -1.13 2.37 -0.61; H -0.35 2.51 0.98; H -1.99 1.82 0.85; C -0.32 -2.33 -2.35; H 0.44 -3.05 -2.02; H -1.27 -2.59 -1.87; H -0.44 -2.42 -3.44; N 0.09 -0.95 -2.03; C 1.34 -0.71 -2.78; H 1.26 -1.15 -3.78; H 1.53 0.36 -2.89; H 2.19 -1.18 -2.26; Si -1.35 0.13 -2.68; H -2.80 0.26 -3.08; H -0.87 -0.21 -4.08; H -0.80 1.49 -2.45"}]}], "rates": {"°C": [100, 200, 300, 400], "log10_rate_constant_cm3_per_molecule_and_s": {"ωB97M-V": [-39.0, -34.6, -31.8, -29.8], "PW6B95-D3(BJ)": [-37.4, -33.4, -30.8, -29.0], "PBE0-D3(BJ)": [-39.6, -35.2, -32.2, -30.2], "r²SCAN-D4": [-40.5, -35.8, -32.8, -30.6], "range": [3.1, 2.4, 2.0, 1.6]}, "ωB97M-V_log10_chance_per_collision": [-29.4, -25.2, -22.4, -20.4], "ωB97M-V_limited_at_300_°C_by": "a saddle", "ωB97M-V_tunnelling_factor_at_the_highest_saddle": [1.1, 1.0, 1.0, 1.0]}, "run_times": ["search over shapes, conformers and spins, with the learned potential OrbMol-v2, 2 runs (25 to 30 atoms): 59 to 172 s each on 16 vCPUs (AMD EPYC, Intel Xeon).", "ωB97X-D3(BJ) relaxations and vibrations, and single points in four functionals, in PySCF, 2 runs (25 to 30 atoms): 1,721 to 3,896 s each on 8 vCPUs (AMD EPYC, Intel Xeon).", "search over shapes, conformers and spins, with the learned potential OrbMol-v2, 2 runs (8 to 13 atoms): 14 to 20 s each on 4 vCPUs (AMD EPYC, Intel Xeon).", "ωB97X-D3(BJ) relaxations and vibrations, and single points in four functionals, in PySCF, 2 runs (8 to 13 atoms): 72 to 245 s each on 4 vCPUs (AMD EPYC).", "search for a reaction's path, with the learned potential OrbMol-v2, 2 runs (38 atoms): 2,571 to 2,619 s each on 16 vCPUs (AMD EPYC).", "ωB97X-D3(BJ) saddle search and vibrations, and single points in four functionals, in PySCF (38 atoms): 4,200 s on 16 vCPUs (AMD EPYC).", "ωB97X-V relaxations and vibrations, and single points in four functionals, in PySCF (30 atoms): 2,980 s on 32 vCPUs (Intel Xeon)."]}